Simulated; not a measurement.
{"material": "I-42d CuAlTe₂(110) on F-43m BAs(110)", "family": "junctions of semiconductors and insulators", "design": {"substrate": "BAs", "film": "CuAlTe2", "fit": 1}, "method": "One abrupt interface between two stoichiometric slabs in vacuum, at 0 K, with the film strained to the substrate. Indices are on the axes of each space group's standard setting. Each crystal was relaxed beforehand in r²SCAN+rVV10 in VASP. The learned potential PET-MAD ranked its faces and endings, and with D3 chose the arrangement, and but for magnetic metals and some other magnets set the film's thinning and inner displacements and each slab's far face, which DFT holds as they are. r²SCAN+rVV10 in our DFT code (PAW, 480 eV, dipole correction) relaxed up to 6 Å on each side of the interface, and the same atoms of each slab alone, for up to three pairs of endings. The values are those of the pair with the highest work of separation less the cost of its two cuts, which is the potential's less what the bare slabs gain in DFT. Band edges are those of the unstrained bulk crystals in HSE06, plus any spin–orbit shift from r²SCAN in VASP, lined up by the atoms' potentials in each slab's middle, and followed to the interface along any field there.", "check_against_measurements": {"summary": "The valence offsets were compared with published measurements on 103 pairs, whatever face was measured, and the conduction offsets on 40, many of them derived from measured gaps. They were 0.91 and 0.93 eV off (root mean square). Half of the valence offsets were within 0.38 eV, but 19 missed by over 1 eV, and the worst by 3.9 eV. Sorted afterwards, those with a face that is said to be made neutral by a partly filled plane, or with a warning of a field, did no better than predicting no change, and those with a gap of over 6 eV were about 1.2 eV off. The work and the dipole are unchecked. About a fifth of the library was added after this comparison: most of its magnets, ordered alloys and semimetals, every crystal of over 24 atoms, and those with Pr, Nd or a noble gas.", "properties": {"valence offset": {"bar": "missed, with a mean error in a change of 0.92 eV, against a bar of 0.35 and 1.76 for predicting no change", "least_change_taken_as_resolved": "0.95 eV"}, "conduction offset": {"bar": "missed, with a mean error in a change of 0.70 eV, against a bar of 0.35 and 1.42 for predicting no change", "least_change_taken_as_resolved": "0.95 eV"}}}, "known_limit": "Our DFT code often warns that a k-mesh, which is shifted off Γ, lacks the crystal's symmetry. For 107 bulk crystals with that warning, the HSE06 gaps were within 0.1 eV of VASP's. Its effect on the slabs is untested.", "warnings": ["Nothing tests how far the two crystals would react in time, or whether this interface could be grown. Other faces, endings or oxygen contents can give very different values."], "substrate": {"formula": "BAs", "space_group": "F-43m", "lattice_lengths_A": [4.78, 4.78, 4.78], "face": "(110)", "cells_in_the_ending": 1, "outer_planes_before_relaxing": "BAs, BAs at 1.7 Å", "on_the_relaxed_bare_face": "each element's outermost atom lies at a depth of 0.0 Å for As and 0.5 Å for B", "hse06_gap_eV": 1.75, "r2scan_rvv10_gap_without_spin_orbit_coupling_eV": 1.34, "spin_orbit_coupling_included": true, "bare_ionisation_energy_eV": 5.45, "bare_electron_affinity_eV": 3.69}, "film": {"formula": "CuAlTe2", "space_group": "I-42d", "lattice_lengths_A": [6.017, 6.017, 11.96], "face": "(110)", "cells_in_the_ending": 1, "outer_planes_before_relaxing": "CuAlTe₂, CuAlTe₂ at 2.2 Å", "on_the_relaxed_bare_face": "each element's outermost atom lies at a depth of 0.0 Å for Te, 1.1 Å for Cu and 1.2 Å for Al", "note": "The lattice lengths are the unstrained crystal's, and the bare levels the strained film's.", "hse06_gap_eV": 2.11, "r2scan_rvv10_gap_without_spin_orbit_coupling_eV": 1.69, "spin_orbit_coupling_included": true, "bare_ionisation_energy_eV": 5.26, "bare_electron_affinity_eV": 3.15}, "fit": "2 cells of CuAlTe₂(110) on 6 of BAs(110), with [1-10] along [1-1-1], in 97.0 Å² and 240 atoms; the film is strained by −2.1% and −2.7% in the plane and +2.0% along its normal", "values": {"valence_offset_eV": -0.33, "conduction_offset_eV": 0.02, "work_of_separation_J_per_m2": 0.73, "shortest_distance_across_A": 1.99, "interface_dipole_eV": -0.52, "alignment": "between types I and II, as the two conduction edges are nearly level"}, "standard_errors": {}, "definitions": {"valence_offset_eV": "The film's valence edge less the substrate's.", "conduction_offset_eV": "The film's conduction edge less the substrate's.", "work_of_separation_J_per_m2": "The energy to part the interface into two relaxed slabs, with the film still strained.", "shortest_distance_across_A": "The shortest distance between an atom of the substrate and one of the film.", "interface_dipole_eV": "How far joining raises the film's levels against the substrate's, from where a common vacuum level puts them."}, "search": ["the learned potential PET-MAD, with D3's dispersion, relaxed 32 placings, and has a work of separation of 0.78 J/m² for this one", "BAs ends, before relaxing and in one cell of its face, in BAs, BAs at 1.7 Å", "CuAlTe₂ ends, before relaxing and in one cell of its face, in CuAlTe₂, CuAlTe₂ at 2.2 Å"], "other_endings": [], "bonding": "shortest distance across 1.99 Å (Cu–B, the film's atom first); contacts within 1.17 times their covalent radii and 0.7 Å of both atoms' shortest: Cu–B 1.0 per nm² at 1.99 Å, Al–B 1.0 per nm² at 2.20 Å, Te–B 3.1 per nm² at 2.26–2.49 Å, Cu–As 1.0 per nm² at 2.31 Å, Al–As 2.1 per nm² at 2.40–2.68 Å, Te–As 2.1 per nm² at 2.72–2.76 Å", "structure": {"cell_A": [[6.761, 4.78, 0.0], [-6.761, 9.561, 0.0], [0.0, 0.0, 56.0]], "symbols": "B As B As B As B As B As B As B As B As B As B As B As B As B As B As B As B As B As B As B As B As B As B As B As B As B As B As B As B As B As B As B As B As B As B As B As B As B As B As B As B As B As B As B As B As B As B As B As B As B As B As B As B As B As B As B As B As B As B As B As B As B As B As B As B As B As B As B As B As B As B As B As B As B As B As B As B As B As B As B As B As B As B As B As B As Te Cu Al Te Te Cu Al Te Te Cu Al Te Te Cu Al Te Te Cu Al Te Te Cu Al Te Te Cu Al Te Te Cu Al Te Te Cu Al Te Te Cu Al Te Te Cu Al Te Te Cu Al Te Te Cu Al Te Te Cu Al Te Te Cu Al Te Te Cu Al Te Te Cu Al Te Te Cu Al Te", "substrate_atoms": 168, "positions_from_the_learned_potential_A": [[-1.69, 6.9, 7.61], [-3.38, 5.9, 7.08], [-3.38, 9.56, 8.91], [-1.69, 8.39, 8.92], [-1.69, 7.16, 10.63], [-3.38, 5.97, 10.61], [-3.38, 4.78, 12.3], [-1.69, 8.37, 12.3], [-1.69, 7.17, 13.99], [-3.38, 5.98, 13.99], [-3.38, 4.78, 15.68], [-1.69, 8.37, 15.68], [-1.69, 7.17, 17.37], [-3.38, 5.98, 17.37], [-3.38, 9.56, 19.06], [-1.69, 8.37, 19.06], [-1.69, 7.17, 20.75], [-3.38, 5.98, 20.75], [-3.38, 4.78, 22.44], [-1.69, 8.37, 22.44], [-1.69, 7.17, 24.13], [-3.38, 5.98, 24.13], [3.37, 9.56, 25.8], [-1.7, 8.37, 25.8], [-1.71, 7.13, 27.44], [-3.41, 5.97, 27.48], [-3.34, 4.78, 29.15], [-1.81, 8.37, 29.07], [-1.69, 11.68, 7.61], [-3.38, 10.68, 7.08], [3.38, 4.78, 8.91], [5.07, 3.61, 8.92], [-1.69, 11.94, 10.63], [-3.38, 10.75, 10.61], [-3.38, 9.56, 12.3], [-1.69, 13.15, 12.3], [-1.69, 11.95, 13.99], [-3.38, 10.76, 13.99], [-3.38, 9.56, 15.68], [5.07, 3.59, 15.68], [-1.69, 11.95, 17.37], [-3.38, 10.76, 17.37], [3.38, 4.78, 19.06], [5.07, 3.59, 19.06], [-1.69, 11.95, 20.75], [-3.38, 10.76, 20.75], [-3.38, 9.56, 22.44], [5.07, 3.59, 22.44], [-1.69, 11.95, 24.13], [-3.38, 10.76, 24.13], [-3.39, 9.55, 25.8], [-1.68, 13.13, 25.81], [-1.68, 11.92, 27.47], [-3.37, 10.76, 27.47], [-3.37, 9.68, 29.19], [-1.68, 12.93, 29.29], [1.69, 2.12, 7.61], [-0.0, 1.12, 7.08], [-0.0, 4.78, 8.91], [1.69, 3.61, 8.92], [1.69, 2.38, 10.63], [0.0, 1.19, 10.61], [0.0, 0.0, 12.3], [1.69, 3.59, 12.3], [1.69, 2.39, 13.99], [0.0, 1.2, 13.99], [0.0, 0.0, 15.68], [1.69, 3.59, 15.68], [1.69, 2.39, 17.37], [0.0, 1.2, 17.37], [-0.0, 4.78, 19.06], [1.69, 3.59, 19.06], [1.69, 2.39, 20.75], [0.0, 1.2, 20.75], [0.0, 0.0, 22.44], [1.69, 3.59, 22.44], [1.69, 2.39, 24.13], [-0.0, 1.2, 24.13], [6.75, 4.77, 25.8], [1.69, 3.6, 25.82], [1.68, 2.33, 27.48], [-0.06, 1.23, 27.48], [-0.11, 14.11, 28.85], [1.66, 3.6, 29.07], [1.69, 6.9, 7.61], [-0.0, 5.9, 7.08], [-0.0, 9.56, 8.91], [1.69, 8.39, 8.92], [1.69, 7.16, 10.63], [0.0, 5.97, 10.61], [0.0, 4.78, 12.3], [1.69, 8.37, 12.3], [1.69, 7.17, 13.99], [0.0, 5.98, 13.99], [0.0, 4.78, 15.68], [1.69, 8.37, 15.68], [1.69, 7.17, 17.37], [0.0, 5.98, 17.37], [0.0, 9.56, 19.06], [1.69, 8.37, 19.06], [1.69, 7.17, 20.75], [0.0, 5.98, 20.75], [0.0, 4.78, 22.44], [1.69, 8.37, 22.44], [1.69, 7.17, 24.13], [-0.0, 5.98, 24.13], [-0.0, 4.79, 25.81], [1.71, 8.36, 25.81], [1.74, 7.19, 27.5], [0.03, 6.03, 27.46], [0.08, 4.92, 29.14], [1.73, 8.24, 29.3], [1.69, 11.68, 7.61], [-0.0, 10.68, 7.08], [-0.0, 14.34, 8.91], [-5.07, 8.39, 8.92], [1.69, 11.94, 10.63], [0.0, 10.75, 10.61], [0.0, 9.56, 12.3], [-5.07, 8.37, 12.3], [-5.07, 7.17, 13.99], [0.0, 10.76, 13.99], [0.0, 9.56, 15.68], [-5.07, 8.37, 15.68], [1.69, 11.95, 17.37], [-0.0, 10.76, 17.37], [-0.0, 14.34, 19.06], [-5.07, 8.37, 19.06], [-5.07, 7.17, 20.75], [-0.0, 10.76, 20.75], [0.0, 9.56, 22.44], [-5.07, 8.37, 22.44], [-5.07, 7.17, 24.13], [-0.0, 10.76, 24.13], [0.01, 9.54, 25.83], [-5.08, 8.36, 25.82], [1.68, 11.95, 27.53], [-0.01, 10.71, 27.56], [0.04, 9.37, 29.23], [-5.08, 8.52, 29.16], [5.07, 6.9, 7.61], [3.38, 5.9, 7.08], [3.38, 9.56, 8.91], [-1.69, 3.61, 8.92], [5.07, 7.16, 10.63], [3.38, 5.97, 10.61], [3.38, 4.78, 12.3], [-1.69, 3.59, 12.3], [-1.69, 2.39, 13.99], [3.38, 5.98, 13.99], [3.38, 4.78, 15.68], [-1.69, 3.59, 15.68], [5.07, 7.17, 17.37], [3.38, 5.98, 17.37], [3.38, 9.56, 19.06], [-1.69, 3.59, 19.06], [-1.69, 2.39, 20.75], [3.38, 5.98, 20.75], [3.38, 4.78, 22.44], [-1.69, 3.59, 22.44], [5.07, 7.17, 24.13], [3.38, 5.98, 24.13], [3.4, 4.78, 25.84], [-1.7, 3.6, 25.82], [-1.7, 2.44, 27.53], [3.41, 5.96, 27.55], [3.46, 4.62, 29.19], [-1.62, 3.68, 29.2], [-2.88, 7.42, 48.53], [4.96, 7.21, 47.78], [1.46, 11.76, 47.72], [0.4, 9.83, 48.92], [3.73, 8.78, 46.28], [1.15, 9.18, 46.56], [-2.04, 6.41, 46.31], [-6.21, 8.92, 46.25], [0.44, 10.01, 44.19], [1.26, 12.43, 44.15], [4.6, 7.62, 44.12], [-2.96, 7.54, 44.11], [0.4, 13.54, 42.0], [-2.13, 6.45, 41.96], [1.25, 8.83, 41.97], [3.85, 8.82, 41.94], [-2.91, 7.62, 39.83], [4.63, 7.65, 39.8], [1.25, 12.41, 39.8], [0.4, 9.96, 39.77], [3.78, 8.76, 37.66], [1.25, 8.84, 37.63], [-2.13, 6.44, 37.63], [0.47, 13.6, 37.6], [0.54, 10.04, 35.51], [1.2, 12.48, 35.44], [4.62, 7.6, 35.5], [-3.02, 7.61, 35.46], [0.39, 13.5, 33.26], [-2.14, 6.3, 33.49], [1.2, 8.88, 33.26], [3.83, 8.7, 33.25], [-2.67, 6.47, 30.86], [-2.78, 10.76, 30.76], [-5.08, 7.49, 31.31], [-0.01, 10.29, 31.34], [3.88, 5.03, 48.53], [-1.8, 9.6, 47.78], [1.46, 4.59, 47.72], [0.4, 2.66, 48.92], [-3.03, 11.17, 46.28], [1.15, 2.01, 46.56], [4.72, 4.02, 46.31], [0.55, 6.53, 46.25], [0.44, 2.84, 44.19], [1.26, 5.26, 44.15], [-2.16, 10.01, 44.12], [3.8, 5.15, 44.11], [0.4, 6.37, 42.0], [4.63, 4.06, 41.96], [1.25, 1.66, 41.97], [-2.91, 11.21, 41.94], [3.85, 5.23, 39.83], [-2.13, 10.04, 39.8], [1.25, 5.24, 39.8], [0.4, 2.79, 39.77], [-2.98, 11.15, 37.66], [1.25, 1.67, 37.63], [4.63, 4.05, 37.63], [0.47, 6.43, 37.6], [0.45, 2.9, 35.53], [1.29, 5.31, 35.42], [-2.03, 10.01, 35.51], [3.83, 5.14, 35.38], [0.36, 6.48, 33.3], [4.56, 4.07, 33.13], [1.38, 1.51, 33.53], [-2.85, 11.17, 33.33], [3.53, 5.5, 31.27], [-1.7, 2.66, 31.28], [1.02, 6.14, 30.74], [0.76, 3.01, 31.56]], "relaxed_positions_A": [[-1.69, 6.9, 7.61], [-3.38, 5.9, 7.08], [-3.38, 9.56, 8.91], [-1.69, 8.39, 8.92], [-1.69, 7.16, 10.63], [-3.38, 5.97, 10.61], [-3.38, 4.78, 12.3], [-1.69, 8.37, 12.3], [-1.69, 7.17, 13.99], [-3.38, 5.98, 13.99], [-3.38, 4.78, 15.68], [-1.69, 8.37, 15.68], [-1.69, 7.17, 17.37], [-3.38, 5.98, 17.37], [-3.38, 9.56, 19.06], [-1.69, 8.37, 19.06], [-1.69, 7.17, 20.75], [-3.38, 5.98, 20.75], [-3.38, 4.78, 22.44], [-1.69, 8.37, 22.44], [-1.69, 7.17, 24.13], [-3.38, 5.98, 24.13], [3.37, 9.56, 25.8], [-1.7, 8.37, 25.8], [-1.7, 7.14, 27.45], [-3.41, 5.98, 27.49], [-3.33, 4.81, 29.16], [-1.8, 8.38, 29.07], [-1.69, 11.68, 7.61], [-3.38, 10.68, 7.08], [3.38, 4.78, 8.91], [5.07, 3.61, 8.92], [-1.69, 11.94, 10.63], [-3.38, 10.75, 10.61], [-3.38, 9.56, 12.3], [-1.69, 13.15, 12.3], [-1.69, 11.95, 13.99], [-3.38, 10.76, 13.99], [-3.38, 9.56, 15.68], [5.07, 3.59, 15.68], [-1.69, 11.95, 17.37], [-3.38, 10.76, 17.37], [3.38, 4.78, 19.06], [5.07, 3.59, 19.06], [-1.69, 11.95, 20.75], [-3.38, 10.76, 20.75], [-3.38, 9.56, 22.44], [5.07, 3.59, 22.44], [-1.69, 11.95, 24.13], [-3.38, 10.76, 24.13], [-3.39, 9.56, 25.81], [-1.68, 13.13, 25.82], [-1.66, 11.92, 27.49], [-3.37, 10.76, 27.49], [-3.38, 9.66, 29.21], [-1.67, 12.95, 29.3], [1.69, 2.12, 7.61], [-0.0, 1.12, 7.08], [-0.0, 4.78, 8.91], [1.69, 3.61, 8.92], [1.69, 2.38, 10.63], [0.0, 1.19, 10.61], [0.0, 0.0, 12.3], [1.69, 3.59, 12.3], [1.69, 2.39, 13.99], [0.0, 1.2, 13.99], [0.0, 0.0, 15.68], [1.69, 3.59, 15.68], [1.69, 2.39, 17.37], [0.0, 1.2, 17.37], [0.0, 4.78, 19.06], [1.69, 3.59, 19.06], [1.69, 2.39, 20.75], [0.0, 1.2, 20.75], [0.0, 0.0, 22.44], [1.69, 3.59, 22.44], [1.69, 2.39, 24.13], [0.0, 1.2, 24.13], [6.74, 4.78, 25.8], [1.69, 3.6, 25.82], [1.68, 2.35, 27.49], [-0.05, 1.25, 27.49], [-0.1, 14.11, 28.83], [1.67, 3.62, 29.08], [1.69, 6.9, 7.61], [-0.0, 5.9, 7.08], [-0.0, 9.56, 8.91], [1.69, 8.39, 8.92], [1.69, 7.16, 10.63], [0.0, 5.97, 10.61], [0.0, 4.78, 12.3], [1.69, 8.37, 12.3], [1.69, 7.17, 13.99], [0.0, 5.98, 13.99], [0.0, 4.78, 15.68], [1.69, 8.37, 15.68], [1.69, 7.17, 17.37], [0.0, 5.98, 17.37], [0.0, 9.56, 19.06], [1.69, 8.37, 19.06], [1.69, 7.17, 20.75], [0.0, 5.98, 20.75], [0.0, 4.78, 22.44], [1.69, 8.37, 22.44], [1.69, 7.17, 24.13], [0.0, 5.98, 24.13], [0.0, 4.79, 25.81], [1.71, 8.36, 25.82], [1.73, 7.19, 27.51], [0.03, 6.02, 27.47], [0.08, 4.92, 29.17], [1.73, 8.27, 29.31], [1.69, 11.68, 7.61], [-0.0, 10.68, 7.08], [-0.0, 14.34, 8.91], [-5.07, 8.39, 8.92], [1.69, 11.94, 10.63], [0.0, 10.75, 10.61], [0.0, 9.56, 12.3], [-5.07, 8.37, 12.3], [-5.07, 7.17, 13.99], [0.0, 10.76, 13.99], [0.0, 9.56, 15.68], [-5.07, 8.37, 15.68], [1.69, 11.95, 17.37], [0.0, 10.76, 17.37], [0.0, 14.34, 19.06], [-5.07, 8.37, 19.06], [-5.07, 7.17, 20.75], [0.0, 10.76, 20.75], [0.0, 9.56, 22.44], [-5.07, 8.37, 22.44], [-5.07, 7.17, 24.13], [0.0, 10.76, 24.13], [0.01, 9.54, 25.83], [-5.09, 8.37, 25.82], [1.67, 11.94, 27.52], [-0.0, 10.7, 27.56], [0.02, 9.38, 29.24], [-5.08, 8.5, 29.15], [5.07, 6.9, 7.61], [3.38, 5.9, 7.08], [3.38, 9.56, 8.91], [-1.69, 3.61, 8.92], [5.07, 7.16, 10.63], [3.38, 5.97, 10.61], [3.38, 4.78, 12.3], [-1.69, 3.59, 12.3], [-1.69, 2.39, 13.99], [3.38, 5.98, 13.99], [3.38, 4.78, 15.68], [-1.69, 3.59, 15.68], [5.07, 7.17, 17.37], [3.38, 5.98, 17.37], [3.38, 9.56, 19.06], [-1.69, 3.59, 19.06], [-1.69, 2.39, 20.75], [3.38, 5.98, 20.75], [3.38, 4.78, 22.44], [-1.69, 3.59, 22.44], [5.07, 7.17, 24.13], [3.38, 5.98, 24.13], [3.4, 4.78, 25.85], [-1.7, 3.6, 25.82], [-1.7, 2.46, 27.55], [3.4, 5.97, 27.57], [3.47, 4.62, 29.21], [-1.63, 3.7, 29.24], [-2.87, 7.41, 48.58], [4.98, 7.19, 47.83], [1.47, 11.74, 47.77], [0.41, 9.82, 48.97], [3.74, 8.77, 46.32], [1.16, 9.16, 46.61], [-2.02, 6.4, 46.35], [-6.2, 8.91, 46.3], [0.46, 10.0, 44.24], [1.27, 12.42, 44.19], [4.61, 7.6, 44.17], [-2.94, 7.53, 44.15], [0.41, 13.53, 42.05], [-2.12, 6.44, 42.01], [1.26, 8.81, 42.02], [3.86, 8.8, 41.98], [-2.9, 7.61, 39.88], [4.64, 7.63, 39.85], [1.26, 12.4, 39.84], [0.42, 9.94, 39.81], [3.79, 8.75, 37.71], [1.26, 8.83, 37.67], [-2.12, 6.42, 37.68], [0.48, 13.58, 37.64], [0.57, 10.0, 35.54], [1.21, 12.44, 35.5], [4.62, 7.6, 35.52], [-3.02, 7.59, 35.5], [0.38, 13.46, 33.32], [-2.13, 6.28, 33.54], [1.21, 8.87, 33.24], [3.86, 8.69, 33.26], [-2.67, 6.48, 30.88], [-2.96, 10.6, 30.91], [-5.08, 7.51, 31.33], [-0.06, 10.33, 31.33], [3.89, 5.01, 48.58], [-1.79, 9.58, 47.83], [1.47, 4.57, 47.77], [0.41, 2.65, 48.97], [-3.02, 11.16, 46.32], [1.16, 1.99, 46.61], [4.74, 4.01, 46.35], [0.56, 6.52, 46.3], [0.46, 2.83, 44.24], [1.27, 5.25, 44.19], [-2.15, 9.99, 44.17], [3.82, 5.14, 44.15], [0.41, 6.36, 42.05], [4.64, 4.05, 42.01], [1.26, 1.64, 42.02], [-2.9, 11.19, 41.98], [3.86, 5.22, 39.88], [-2.12, 10.02, 39.85], [1.26, 5.23, 39.84], [0.42, 2.77, 39.81], [-2.97, 11.14, 37.71], [1.26, 1.66, 37.67], [4.64, 4.03, 37.68], [0.48, 6.41, 37.64], [0.46, 2.88, 35.58], [1.29, 5.28, 35.46], [-2.0, 9.98, 35.56], [3.82, 5.13, 35.43], [0.36, 6.45, 33.34], [4.54, 4.07, 33.17], [1.37, 1.47, 33.56], [-2.86, 11.17, 33.43], [3.55, 5.49, 31.29], [-1.64, 2.63, 31.29], [1.01, 6.13, 30.76], [0.81, 2.96, 31.58]], "largest_force_eV_per_A": 0.07}, "run_times": ["structure search with the learned potential PET-MAD and D3 (240 atoms): 708 s on 16 vCPUs (AMD EPYC).", "r²SCAN+rVV10 potentials and edges of a bulk crystal in our DFT code, 2 runs (2 to 8 atoms): 4 to 8 s each on 16 vCPUs (AMD EPYC).", "HSE06 band edges of a bulk crystal in our DFT code, 2 runs (2 to 8 atoms): 8 to 17 s each on 16 vCPUs (AMD EPYC, Intel Xeon).", "r²SCAN+rVV10 relaxation of a slab in our DFT code, 3 runs (72 to 240 atoms): 236 to 985 s each on 16 vCPUs (Intel Xeon).", "r²SCAN+rVV10 single point of a slab in our DFT code, 3 runs (72 to 240 atoms): 56 to 987 s each on 16 vCPUs (Intel Xeon)."]}